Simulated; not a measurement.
{"formula": "AcSeI", "space_group": "P4/nmm", "property": "effective masses", "method": {"name": "r²SCAN+rVV10 without spin–orbit coupling or phonons, as the bare bands' conductivity masses, averaged over each edge's carriers at 300 K", "program": "The DFT code and BoltzTraP2 26.3.1", "known_error": "In our tests against HSE06 with spin–orbit coupling, r²SCAN's mean masses were 8% off for the electrons of 12 semiconductors and 13% off for the holes of nine, which were mostly too light."}, "notes": ["A carrier's mass is the harmonic mean over directions.", "The distance to the next band is the least at one k-point, among the states within 0.1 eV of the edge.", "Spin–orbit coupling on its heavy atoms can change the masses markedly.", "Coordinates of k are in the reciprocal axes of the conventional cell.", "The remaining notes are on the crystal's structure and ground state.", "The gap in r²SCAN+rVV10 is typically 20 to 30% too narrow, by our tests."], "caution": "Some of these results are doubtful; see the notes after them.", "structure": {"origin_choice": 2, "cell": {"a": 5.404, "c": 7.699}, "sites": [["Ac", "2c", 0.25, 0.25, 0.1975], ["Se", "2a", 0.75, 0.25, 0], ["I", "2b", 0.75, 0.25, 0.5]], "relaxed_in": "r²SCAN+rVV10", "starting_structure": "a guess, made by putting other elements into another crystal's structure, and relaxing or resizing it with learned potentials"}, "values": {"electron_mass_mₑ": 0.55, "electron_masses_by_direction_mₑ": {"in the ab plane": 0.52, "along c": 0.63}, "electron_density_of_states_mass_mₑ": 0.93, "effective_density_of_conduction_states_at_300_K_per_cm3": 2.3e+19, "conduction_bottom_at": "M", "distance_to_the_next_conduction_band_eV": 0.0, "hole_mass_mₑ": 0.89, "hole_masses_by_direction_mₑ": {"in the ab plane": 1.2, "along c": 0.56}, "hole_density_of_states_mass_mₑ": 3.0, "effective_density_of_valence_states_at_300_K_per_cm3": 1.3e+20, "valence_top_at": "Γ", "distance_to_the_next_valence_band_eV": 0.0}, "ground_state": {"method": "r²SCAN+rVV10", "program": "dft", "energy_above_hull_meV_per_atom": 57, "magnetic_order": "none"}, "notes_on_the_results": {"notes": ["Two bands meet at the conduction bottom, to within 5 meV.", "With spin–orbit coupling the valence top is at a point near k = (0.23, 0.23, 0), so the holes' masses may differ from these.", "The remaining notes are on the crystal's structure and ground state.", "The crystal's relaxation began in space group Pmmn with 6 atoms in the primitive cell, and ended within 0.03 Å of the higher symmetry of space group P4/nmm.", "The crystal's strongest bonds, judged by their lengths, formed layers before its relaxation, and now form a three-dimensional network."]}, "run_times": {"this_property": ["r²SCAN+rVV10 single point with band energies (6 atoms, 36 k-points, bands at 54 k-points): 14 s on 4 vCPUs (AMD EPYC).", "r²SCAN+rVV10 single point with band energies, 5 runs (6 atoms, 36 k-points): from 13 s (bands at 320 k-points) to 32 s (bands at 256 k-points) on 16 vCPUs, summing to 1.9 min.", "BoltzTraP2, band interpolation and Boltzmann transport (6 atoms, 6 bands, 796 irreducible k-points): 34 s on 4 vCPUs (AMD EPYC).", "Together these used 33 vCPU-minutes."]}}